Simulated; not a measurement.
{"material": "P6₃mc BeO(11-20) on P4₂/mnm SnO₂(100)", "family": "junctions of semiconductors and insulators", "design": {"substrate": "SnO2", "film": "BeO", "fit": 1}, "method": "One abrupt interface between two stoichiometric slabs in vacuum, at 0 K, with the film strained to the substrate. Indices are on the axes of each space group's standard setting. Each crystal was relaxed beforehand in r²SCAN+rVV10 in VASP. The learned potential PET-MAD ranked its faces and endings, and with D3 chose the arrangement, and but for magnetic metals and some other magnets set the film's thinning and inner displacements and each slab's far face, which DFT holds as they are. r²SCAN+rVV10 in our DFT code (PAW, 480 eV, dipole correction) relaxed up to 6 Å on each side of the interface, and the same atoms of each slab alone, for up to three pairs of endings. The values are those of the pair with the highest work of separation less the cost of its two cuts, which is the potential's less what the bare slabs gain in DFT. Band edges are those of the unstrained bulk crystals in HSE06, plus any spin–orbit shift from r²SCAN in VASP, lined up by the atoms' potentials in each slab's middle, and followed to the interface along any field there.", "check_against_measurements": {"summary": "The valence offsets were compared with published measurements on 103 pairs, whatever face was measured, and the conduction offsets on 40, many of them derived from measured gaps. They were 0.91 and 0.93 eV off (root mean square). Half of the valence offsets were within 0.38 eV, but 19 missed by over 1 eV, and the worst by 3.9 eV. Sorted afterwards, those with a face that is said to be made neutral by a partly filled plane, or with a warning of a field, did no better than predicting no change, and those with a gap of over 6 eV were about 1.2 eV off. The work and the dipole are unchecked. About a fifth of the library was added after this comparison: most of its magnets, ordered alloys and semimetals, every crystal of over 24 atoms, and those with Pr, Nd or a noble gas.", "properties": {"valence offset": {"bar": "missed, with a mean error in a change of 0.92 eV, against a bar of 0.35 and 1.76 for predicting no change", "least_change_taken_as_resolved": "0.95 eV"}, "conduction offset": {"bar": "missed, with a mean error in a change of 0.70 eV, against a bar of 0.35 and 1.42 for predicting no change", "least_change_taken_as_resolved": "0.95 eV"}}}, "warnings": ["Nothing tests how far the two crystals would react in time, or whether this interface could be grown. Other faces, endings or oxygen contents can give very different values."], "substrate": {"formula": "SnO2", "space_group": "P4_2/mnm", "lattice_lengths_A": [4.752, 4.752, 3.205], "face": "(100)", "cells_in_the_ending": 1, "outer_planes_before_relaxing": "O, Sn at 0.9 Å, O at 1.8 Å, O at 2.4 Å", "on_the_relaxed_bare_face": "each element's outermost atom lies at a depth of 0.0 Å for O and 1.0 Å for Sn", "hse06_gap_eV": 2.85, "r2scan_rvv10_gap_without_spin_orbit_coupling_eV": 1.75, "spin_orbit_coupling_included": true, "bare_ionisation_energy_eV": 9.28, "bare_electron_affinity_eV": 6.43}, "film": {"formula": "BeO", "space_group": "P6_3mc", "lattice_lengths_A": [2.689, 2.689, 4.366], "face": "(11-20)", "cells_in_the_ending": 1, "outer_planes_before_relaxing": "Be₂O₂, Be₂O₂ at 1.3 Å, Be₂O₂ at 2.7 Å", "on_the_relaxed_bare_face": "each element's outermost atom lies at a depth of 0.0 Å for O and 0.2 Å for Be", "note": "The lattice lengths are the unstrained crystal's, and the bare levels the strained film's.", "hse06_gap_eV": 9.59, "r2scan_rvv10_gap_without_spin_orbit_coupling_eV": 8.51, "spin_orbit_coupling_included": false, "bare_ionisation_energy_eV": 8.54, "bare_electron_affinity_eV": -1.06}, "fit": "3 cells of BeO(11-20) on 4 of SnO₂(100), with [1-100] along [010], in 60.9 Å² and 240 atoms; the film is strained by +2.0% and −2.1% in the plane and +0.0% along its normal", "values": {"valence_offset_eV": 0.35, "conduction_offset_eV": 7.09, "work_of_separation_J_per_m2": 0.79, "shortest_distance_across_A": 1.71, "interface_dipole_eV": -0.4, "alignment": "staggered (type II), with the lower conduction edge in SnO₂ and the higher valence edge in BeO"}, "standard_errors": {}, "definitions": {"valence_offset_eV": "The film's valence edge less the substrate's.", "conduction_offset_eV": "The film's conduction edge less the substrate's.", "work_of_separation_J_per_m2": "The energy to part the interface into two relaxed slabs, with the film still strained.", "shortest_distance_across_A": "The shortest distance between an atom of the substrate and one of the film.", "interface_dipole_eV": "How far joining raises the film's levels against the substrate's, from where a common vacuum level puts them."}, "search": ["the learned potential PET-MAD, with D3's dispersion, relaxed 32 placings, and has a work of separation of 0.82 J/m² for this one", "SnO₂ ends, before relaxing and in one cell of its face, in O, Sn at 0.9 Å, O at 1.8 Å, O at 2.4 Å", "BeO ends, before relaxing and in one cell of its face, in Be₂O₂, Be₂O₂ at 1.3 Å, Be₂O₂ at 2.7 Å"], "other_endings": [], "bonding": "shortest distance across 1.71 Å (Be–O, the film's atom first); contacts within 1.17 times their covalent radii and 0.7 Å of both atoms' shortest: Be–O 6.6 per nm² at 1.71–1.79 Å, O–Sn 3.3 per nm² at 2.30 Å", "structure": {"cell_A": [[0.0, 4.752, 0.0], [-12.819, 0.0, 0.0], [0.0, 0.0, 48.0]], "symbols": "O Sn O O Sn O O Sn O O Sn O O Sn O O Sn O O Sn O O Sn O O Sn O O Sn O O Sn O O Sn O O Sn O O Sn O O Sn O O Sn O O Sn O O Sn O O Sn O O Sn O O Sn O O Sn O O Sn O O Sn O O Sn O O Sn O O Sn O O Sn O O Sn O O Sn O O Sn O O Sn O Be Be O O Be Be O O Be Be O O Be Be O O Be Be O O Be Be O O Be Be O O Be Be O O Be Be O O Be Be O O Be Be O O Be Be O O Be Be O O Be Be O O Be Be O O Be Be O O Be Be O O Be Be O O Be Be O O Be Be O O Be Be O O Be Be O O Be Be O O Be Be O O Be Be O O Be Be O O Be Be O O Be Be O O Be Be O O Be Be O O Be Be O O Be Be O O Be Be O O Be Be O O Be Be O O Be Be O O", "substrate_atoms": 96, "positions_from_the_learned_potential_A": [[-9.62, 1.73, 6.69], [-8.01, 2.32, 7.72], [-9.61, 3.43, 8.58], [-8.01, 0.97, 9.24], [-9.62, 0.01, 10.12], [-8.01, 3.82, 11.03], [-9.61, 1.45, 11.58], [-8.01, 2.38, 12.49], [-9.61, 3.3, 13.42], [-8.01, 0.92, 13.95], [-9.61, 0.0, 14.87], [-8.01, 3.83, 15.79], [-9.61, 1.45, 16.32], [-8.01, 2.38, 17.25], [-9.61, 3.3, 18.17], [-8.01, 0.92, 18.7], [-9.61, 0.0, 19.62], [-8.02, 3.86, 20.56], [-9.6, 1.51, 21.08], [-8.02, 2.47, 22.02], [-9.63, 3.39, 23.08], [-8.0, 1.06, 23.45], [-9.64, 0.22, 24.48], [-7.93, 4.58, 25.52], [-6.41, 1.73, 6.69], [-4.81, 2.32, 7.72], [-6.41, 3.43, 8.58], [-4.81, 0.97, 9.24], [-6.41, 0.01, 10.12], [-4.81, 3.82, 11.03], [-6.41, 1.45, 11.58], [-4.81, 2.38, 12.49], [-6.41, 3.3, 13.42], [-4.81, 0.92, 13.95], [-6.41, 0.0, 14.87], [-4.81, 3.83, 15.79], [-6.41, 1.45, 16.32], [-4.81, 2.38, 17.25], [-6.41, 3.3, 18.17], [-4.81, 0.92, 18.7], [-6.41, 0.0, 19.62], [-4.82, 3.81, 20.55], [-6.42, 1.44, 21.12], [-4.83, 2.34, 22.0], [-6.4, 3.36, 22.91], [-4.66, 0.95, 23.6], [-6.32, 0.08, 24.38], [-4.92, 3.57, 25.15], [-3.21, 1.73, 6.69], [-1.6, 2.32, 7.72], [-3.2, 3.43, 8.58], [-1.6, 0.97, 9.24], [-3.21, 0.01, 10.12], [-1.6, 3.82, 11.03], [-3.2, 1.45, 11.58], [-1.6, 2.38, 12.49], [-3.2, 3.3, 13.42], [-1.6, 0.92, 13.95], [-3.2, 0.0, 14.87], [-1.6, 3.83, 15.79], [-3.2, 1.45, 16.32], [-1.6, 2.38, 17.25], [-3.2, 3.3, 18.17], [-1.6, 0.92, 18.7], [-3.2, 0.0, 19.62], [-1.6, 3.81, 20.53], [-3.22, 1.41, 21.09], [-1.6, 2.3, 21.96], [-3.19, 3.27, 22.8], [-1.71, 0.89, 23.57], [-3.18, 4.35, 24.45], [-1.49, 3.46, 25.15], [-0.0, 1.73, 6.69], [-11.22, 2.32, 7.72], [-12.82, 3.43, 8.58], [-11.22, 0.97, 9.24], [-0.0, 0.01, 10.12], [-11.22, 3.82, 11.03], [-12.82, 1.45, 11.58], [-11.22, 2.38, 12.49], [0.0, 3.3, 13.42], [-11.22, 0.92, 13.95], [0.0, 0.0, 14.87], [-11.22, 3.83, 15.79], [0.0, 1.45, 16.32], [-11.22, 2.38, 17.25], [0.0, 3.3, 18.17], [-11.22, 0.92, 18.7], [0.0, 0.0, 19.62], [-11.2, 3.85, 20.55], [-12.81, 1.41, 21.11], [-11.18, 2.43, 21.99], [-0.01, 3.31, 22.82], [-11.25, 1.06, 23.46], [-0.09, 4.69, 24.27], [-11.39, 4.41, 25.46], [-9.35, 4.72, 41.13], [-7.22, 3.48, 41.13], [-7.86, 0.12, 41.31], [-5.72, 3.34, 41.31], [-9.46, 2.5, 40.05], [-7.32, 0.95, 40.05], [-7.83, 2.51, 40.02], [-5.69, 0.94, 40.02], [-9.45, 0.14, 38.65], [-7.32, 3.32, 38.65], [-7.83, 0.14, 38.66], [-5.69, 3.31, 38.66], [-9.45, 2.52, 37.33], [-7.32, 0.93, 37.33], [-7.83, 2.51, 37.33], [-5.69, 0.94, 37.33], [-9.45, 0.14, 35.98], [-7.32, 3.31, 35.98], [-7.83, 0.14, 35.98], [-5.69, 3.32, 35.98], [-9.45, 2.52, 34.64], [-7.32, 0.93, 34.64], [-7.83, 2.51, 34.64], [-5.69, 0.94, 34.64], [-9.45, 0.14, 33.29], [-7.32, 3.31, 33.29], [-7.83, 0.14, 33.29], [-5.69, 3.32, 33.29], [-9.45, 2.52, 31.95], [-7.32, 0.93, 31.95], [-7.83, 2.51, 31.95], [-5.69, 0.94, 31.95], [-9.45, 0.14, 30.62], [-7.31, 3.31, 30.61], [-7.82, 0.13, 30.64], [-5.69, 3.32, 30.6], [-9.45, 2.51, 29.32], [-7.31, 0.93, 29.3], [-7.82, 2.5, 29.32], [-5.68, 0.95, 29.23], [-9.43, 0.11, 27.95], [-7.29, 3.28, 27.92], [-7.82, 0.08, 28.03], [-5.67, 3.34, 27.86], [-9.31, 2.38, 26.93], [-7.38, 0.92, 26.71], [-7.85, 2.4, 26.74], [-5.76, 1.01, 26.43], [-0.81, 4.72, 41.13], [-11.49, 3.48, 41.13], [-12.13, 0.12, 41.31], [-9.99, 3.34, 41.31], [-0.91, 2.5, 40.05], [-11.59, 0.95, 40.05], [-12.1, 2.51, 40.02], [-9.97, 0.94, 40.02], [-0.9, 0.14, 38.65], [-11.59, 3.32, 38.65], [-12.1, 0.14, 38.66], [-9.96, 3.31, 38.66], [-0.91, 2.52, 37.33], [-11.59, 0.93, 37.33], [-12.1, 2.51, 37.33], [-9.97, 0.94, 37.33], [-0.91, 0.14, 35.98], [-11.59, 3.31, 35.98], [-12.1, 0.14, 35.98], [-9.97, 3.32, 35.98], [-0.91, 2.52, 34.64], [-11.59, 0.93, 34.64], [-12.1, 2.51, 34.64], [-9.97, 0.94, 34.64], [-0.91, 0.14, 33.29], [-11.59, 3.31, 33.29], [-12.1, 0.14, 33.29], [-9.97, 3.32, 33.29], [-0.91, 2.52, 31.95], [-11.59, 0.93, 31.95], [-12.1, 2.51, 31.95], [-9.97, 0.94, 31.95], [-0.91, 0.14, 30.6], [-11.6, 3.3, 30.6], [-12.1, 0.12, 30.62], [-9.97, 3.32, 30.62], [-0.9, 2.51, 29.25], [-11.6, 0.9, 29.27], [-12.1, 2.48, 29.29], [-9.96, 0.94, 29.28], [-0.88, 0.12, 27.88], [-11.64, 3.22, 27.85], [-12.1, 0.06, 27.96], [-9.98, 3.33, 27.95], [-0.92, 2.5, 26.52], [-11.52, 0.88, 26.68], [-12.19, 2.31, 26.65], [-9.92, 1.02, 26.64], [-5.08, 4.72, 41.13], [-2.94, 3.48, 41.13], [-3.58, 0.12, 41.31], [-1.45, 3.34, 41.31], [-5.18, 2.5, 40.05], [-3.05, 0.95, 40.05], [-3.56, 2.51, 40.02], [-1.42, 0.94, 40.02], [-5.18, 0.14, 38.65], [-3.04, 3.32, 38.65], [-3.55, 0.14, 38.66], [-1.42, 3.31, 38.66], [-5.18, 2.52, 37.33], [-3.04, 0.93, 37.33], [-3.56, 2.51, 37.33], [-1.42, 0.94, 37.33], [-5.18, 0.14, 35.98], [-3.04, 3.31, 35.98], [-3.56, 0.14, 35.98], [-1.42, 3.32, 35.98], [-5.18, 2.52, 34.64], [-3.04, 0.93, 34.64], [-3.56, 2.51, 34.64], [-1.42, 0.94, 34.64], [-5.18, 0.14, 33.29], [-3.04, 3.31, 33.29], [-3.56, 0.14, 33.29], [-1.42, 3.32, 33.29], [-5.18, 2.52, 31.95], [-3.04, 0.93, 31.95], [-3.56, 2.51, 31.95], [-1.42, 0.94, 31.95], [-5.19, 0.14, 30.58], [-3.04, 3.31, 30.62], [-3.56, 0.13, 30.62], [-1.42, 3.32, 30.61], [-5.17, 2.53, 29.23], [-3.05, 0.94, 29.32], [-3.55, 2.51, 29.3], [-1.43, 0.94, 29.26], [-5.21, 0.16, 27.82], [-3.03, 3.32, 27.94], [-3.57, 0.12, 27.94], [-1.42, 3.32, 27.92], [-5.07, 2.55, 26.5], [-2.89, 1.12, 26.97], [-3.53, 2.43, 26.73], [-1.45, 0.94, 26.55]], "relaxed_positions_A": [[-9.62, 1.73, 6.69], [-8.01, 2.32, 7.72], [-9.61, 3.43, 8.58], [-8.01, 0.97, 9.24], [-9.62, 0.01, 10.12], [-8.01, 3.82, 11.03], [-9.61, 1.45, 11.58], [-8.01, 2.38, 12.49], [-9.61, 3.3, 13.42], [-8.01, 0.92, 13.95], [-9.61, 0.0, 14.87], [-8.01, 3.83, 15.79], [-9.61, 1.45, 16.32], [-8.01, 2.38, 17.25], [-9.61, 3.3, 18.17], [-8.01, 0.92, 18.7], [-9.61, 0.0, 19.62], [-8.02, 3.86, 20.55], [-9.6, 1.52, 21.06], [-8.03, 2.47, 22.02], [-9.63, 3.39, 23.07], [-8.01, 1.06, 23.44], [-9.64, 0.22, 24.48], [-7.93, 4.57, 25.5], [-6.41, 1.73, 6.69], [-4.81, 2.32, 7.72], [-6.41, 3.43, 8.58], [-4.81, 0.97, 9.24], [-6.41, 0.01, 10.12], [-4.81, 3.82, 11.03], [-6.41, 1.45, 11.58], [-4.81, 2.38, 12.49], [-6.41, 3.3, 13.42], [-4.81, 0.92, 13.95], [-6.41, 0.0, 14.87], [-4.81, 3.83, 15.79], [-6.41, 1.45, 16.32], [-4.81, 2.38, 17.25], [-6.41, 3.3, 18.17], [-4.81, 0.92, 18.7], [-6.41, 0.0, 19.62], [-4.82, 3.81, 20.53], [-6.42, 1.44, 21.1], [-4.83, 2.34, 22.01], [-6.41, 3.38, 22.89], [-4.67, 0.94, 23.58], [-6.32, 0.08, 24.38], [-4.93, 3.54, 25.12], [-3.21, 1.73, 6.69], [-1.6, 2.32, 7.72], [-3.2, 3.43, 8.58], [-1.6, 0.97, 9.24], [-3.21, 0.01, 10.12], [-1.6, 3.82, 11.03], [-3.2, 1.45, 11.58], [-1.6, 2.38, 12.49], [-3.2, 3.3, 13.42], [-1.6, 0.92, 13.95], [-3.2, 0.0, 14.87], [-1.6, 3.83, 15.79], [-3.2, 1.45, 16.32], [-1.6, 2.38, 17.25], [-3.2, 3.3, 18.17], [-1.6, 0.92, 18.7], [-3.2, 0.0, 19.62], [-1.6, 3.8, 20.52], [-3.22, 1.41, 21.07], [-1.6, 2.3, 21.96], [-3.19, 3.28, 22.79], [-1.71, 0.89, 23.55], [-3.18, 4.33, 24.46], [-1.48, 3.43, 25.12], [-0.0, 1.73, 6.69], [-11.22, 2.32, 7.72], [-12.82, 3.43, 8.58], [-11.22, 0.97, 9.24], [-0.0, 0.01, 10.12], [-11.22, 3.82, 11.03], [-12.82, 1.45, 11.58], [-11.22, 2.38, 12.49], [0.0, 3.3, 13.42], [-11.22, 0.92, 13.95], [0.0, 0.0, 14.87], [-11.22, 3.83, 15.79], [0.0, 1.45, 16.32], [-11.22, 2.38, 17.25], [0.0, 3.3, 18.17], [-11.22, 0.92, 18.7], [0.0, 0.0, 19.62], [-11.2, 3.85, 20.54], [-12.81, 1.42, 21.1], [-11.18, 2.43, 21.99], [-0.01, 3.33, 22.8], [-11.25, 1.06, 23.45], [-0.1, 4.69, 24.27], [-11.41, 4.41, 25.45], [-9.35, 4.71, 41.14], [-7.21, 3.47, 41.14], [-7.85, 0.1, 41.32], [-5.72, 3.32, 41.32], [-9.45, 2.49, 40.06], [-7.32, 0.94, 40.06], [-7.83, 2.5, 40.03], [-5.69, 0.93, 40.03], [-9.45, 0.12, 38.65], [-7.31, 3.3, 38.65], [-7.82, 0.13, 38.67], [-5.69, 3.3, 38.67], [-9.45, 2.51, 37.33], [-7.31, 0.92, 37.33], [-7.83, 2.5, 37.33], [-5.69, 0.93, 37.33], [-9.45, 0.13, 35.99], [-7.31, 3.3, 35.99], [-7.83, 0.12, 35.99], [-5.69, 3.3, 35.99], [-9.45, 2.51, 34.65], [-7.31, 0.92, 34.65], [-7.83, 2.5, 34.65], [-5.69, 0.93, 34.65], [-9.45, 0.13, 33.3], [-7.31, 3.3, 33.3], [-7.83, 0.12, 33.3], [-5.69, 3.3, 33.3], [-9.45, 2.51, 31.96], [-7.31, 0.92, 31.96], [-7.83, 2.5, 31.96], [-5.69, 0.93, 31.96], [-9.45, 0.13, 30.62], [-7.31, 3.3, 30.62], [-7.82, 0.12, 30.64], [-5.68, 3.31, 30.6], [-9.45, 2.5, 29.32], [-7.31, 0.92, 29.3], [-7.82, 2.49, 29.31], [-5.68, 0.94, 29.22], [-9.43, 0.09, 27.96], [-7.29, 3.26, 27.91], [-7.82, 0.07, 28.01], [-5.67, 3.32, 27.85], [-9.31, 2.37, 26.91], [-7.37, 0.91, 26.7], [-7.85, 2.38, 26.72], [-5.76, 1.0, 26.42], [-0.8, 4.71, 41.14], [-11.49, 3.47, 41.14], [-12.13, 0.1, 41.32], [-9.99, 3.32, 41.32], [-0.91, 2.49, 40.06], [-11.59, 0.94, 40.06], [-12.1, 2.5, 40.03], [-9.96, 0.93, 40.03], [-0.9, 0.12, 38.65], [-11.59, 3.3, 38.65], [-12.1, 0.13, 38.67], [-9.96, 3.3, 38.67], [-0.9, 2.51, 37.33], [-11.59, 0.92, 37.33], [-12.1, 2.5, 37.33], [-9.96, 0.93, 37.33], [-0.9, 0.13, 35.99], [-11.59, 3.3, 35.99], [-12.1, 0.12, 35.99], [-9.96, 3.3, 35.99], [-0.9, 2.51, 34.65], [-11.59, 0.92, 34.65], [-12.1, 2.5, 34.65], [-9.96, 0.93, 34.65], [-0.9, 0.13, 33.3], [-11.59, 3.3, 33.3], [-12.1, 0.12, 33.3], [-9.96, 3.3, 33.3], [-0.9, 2.51, 31.96], [-11.59, 0.92, 31.96], [-12.1, 2.5, 31.96], [-9.96, 0.93, 31.96], [-0.91, 0.12, 30.61], [-11.6, 3.29, 30.6], [-12.1, 0.11, 30.62], [-9.96, 3.31, 30.62], [-0.9, 2.5, 29.25], [-11.6, 0.89, 29.28], [-12.1, 2.47, 29.28], [-9.96, 0.92, 29.27], [-0.88, 0.1, 27.87], [-11.64, 3.21, 27.85], [-12.09, 0.05, 27.95], [-9.98, 3.31, 27.94], [-0.91, 2.48, 26.52], [-11.52, 0.87, 26.67], [-12.18, 2.3, 26.63], [-9.92, 1.01, 26.62], [-5.08, 4.71, 41.14], [-2.94, 3.47, 41.14], [-3.58, 0.1, 41.32], [-1.45, 3.32, 41.32], [-5.18, 2.49, 40.06], [-3.04, 0.94, 40.06], [-3.55, 2.5, 40.03], [-1.42, 0.93, 40.03], [-5.17, 0.12, 38.65], [-3.04, 3.3, 38.65], [-3.55, 0.13, 38.67], [-1.41, 3.3, 38.67], [-5.18, 2.51, 37.33], [-3.04, 0.92, 37.33], [-3.55, 2.5, 37.33], [-1.42, 0.93, 37.33], [-5.18, 0.13, 35.99], [-3.04, 3.3, 35.99], [-3.55, 0.12, 35.99], [-1.42, 3.3, 35.99], [-5.18, 2.51, 34.65], [-3.04, 0.92, 34.65], [-3.55, 2.5, 34.65], [-1.42, 0.93, 34.65], [-5.18, 0.13, 33.3], [-3.04, 3.3, 33.3], [-3.55, 0.12, 33.3], [-1.42, 3.3, 33.3], [-5.18, 2.51, 31.96], [-3.04, 0.92, 31.96], [-3.55, 2.5, 31.96], [-1.42, 0.93, 31.96], [-5.19, 0.13, 30.59], [-3.04, 3.29, 30.62], [-3.55, 0.12, 30.62], [-1.41, 3.3, 30.61], [-5.18, 2.52, 29.23], [-3.05, 0.93, 29.32], [-3.55, 2.5, 29.29], [-1.43, 0.92, 29.25], [-5.21, 0.14, 27.82], [-3.03, 3.3, 27.94], [-3.57, 0.11, 27.92], [-1.41, 3.3, 27.91], [-5.07, 2.53, 26.5], [-2.88, 1.12, 26.96], [-3.53, 2.43, 26.71], [-1.45, 0.92, 26.53]], "largest_force_eV_per_A": 0.018}, "run_times": ["structure search with the learned potential PET-MAD and D3 (240 atoms): 710 s on 16 vCPUs (AMD EPYC).", "r²SCAN+rVV10 potentials and edges of a bulk crystal in our DFT code, 2 runs (4 to 6 atoms): 3 to 6 s each on 16 vCPUs (AMD EPYC, Intel Xeon).", "HSE06 band edges of a bulk crystal in our DFT code, 2 runs (4 to 6 atoms): 4 to 5 s each on 16 vCPUs (AMD EPYC).", "r²SCAN+rVV10 relaxation of a slab in our DFT code, 3 runs (96 to 240 atoms): 85 to 632 s each on 16 vCPUs (AMD EPYC).", "r²SCAN+rVV10 single point of a slab in our DFT code, 3 runs (96 to 240 atoms): 41 to 205 s each on 16 vCPUs (AMD EPYC, Intel Xeon)."]}